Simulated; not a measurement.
{"formula": "La21Mo8C12Bi7", "space_group": "Fm-3m", "property": "Bader charges", "method": {"name": "r²SCAN, with Bader's analysis of the density", "program": "our DFT code", "known_error": "In our tests on over 100 crystals, our DFT code's and VASP's mean charges of an element differed by 0.01 e in the median, and by about 0.3 e at most, in perchlorates, where our DFT code's match a calculation with all the electrons."}, "notes": ["Sites are numbered by element in the order of the structure's list, and are given only where an element's atoms differ by 0.05 e or more.", "A Bader charge is not an oxidation state: in a salt it's usually smaller, and in an alloy it also counts how the atoms share the space.", "Our own script averages the atoms' charges, and gives any maximum of the density on a bond between two like atoms of a non-metal or metalloid to those atoms.", "The values leave out spin–orbit coupling.", "The remaining notes are on the crystal's structure and ground state.", "r²SCAN can give a metal moments that are too large, or that the real one lacks, and can choose the wrong order."], "caution": "Some of these results are doubtful; see the notes after them.", "values": {"mean_charges_e": null}, "structure": {"cell": {"a": 16.966}, "sites": [["La", "4a", 0, 0, 0], ["La", "32f", 0.1331, 0.1331, 0.1331], ["La", "48i", 0.5, 0.1707, 0.1707], ["Mo", "32f", 0.3055, 0.3055, 0.3055], ["C", "48g", 0.0998, 0.25, 0.25], ["Bi", "4b", 0.5, 0.5, 0.5], ["Bi", "24e", 0.2087, 0, 0]], "relaxed_in": "r²SCAN", "starting_structure": "a guess, made by putting other elements into another crystal's structure, and relaxing or resizing it with learned potentials"}, "ground_state": {"method": "r²SCAN", "program": "our DFT code", "energy_above_hull_meV_per_atom": 0, "magnetic_order": "antiferromagnetic", "kind_of_order_is_decided_in_this_method": false}, "notes_on_the_results": {"notes": ["A run for this analysis departs from the ground state's: a moment differs by 0.53 μB. So one of the two isn't converged, or they are in different states. For that reason its figures, which follow, don't count as the crystal's values.", "Bader charges, in e, as each element's mean: La +1.42, Mo +0.48, C −1.76 and Bi −1.79.", "Where an element's atoms differ, their charges by site are: La1 +1.22, La2 +1.44 and La3 +1.42.", "The atoms' regions have mean volumes, in Å³, of: La 25.5, Mo 18.5, C 16.1 and Bi 49.3.", "The remaining notes are on the crystal's structure and ground state.", "The magnetic order is undecided, since the orders that were compared may have ended in different structures or states.", "In its magnetic order, a distortion shifts atoms by up to 0.03 Å, which is averaged out in the structure that is given."]}, "run_times": {"this_property": ["Our DFT code, r²SCAN single point with Bader charges, 2 runs (96 atoms, 64 k-points, spin-polarised): 90 min to 2.1 h each on 16 vCPUs (Intel Xeon)."]}}